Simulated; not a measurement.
{"material": "C2/c BiVO₄(010) on Fm-3m SrO(100)", "family": "junctions of semiconductors and insulators", "design": {"substrate": "SrO", "film": "BiVO4", "fit": 1}, "method": "One abrupt interface between two stoichiometric slabs in vacuum, at 0 K, with the film strained to the substrate. Indices are on the axes of each space group's standard setting. Each crystal was relaxed beforehand in r²SCAN+rVV10 in VASP. The learned potential PET-MAD ranked its faces and endings, and with D3 chose the arrangement, and but for magnetic metals and some other magnets set the film's thinning and inner displacements and each slab's far face, which DFT holds as they are. r²SCAN+rVV10 in our DFT code (PAW, 480 eV, dipole correction) relaxed up to 6 Å on each side of the interface, and the same atoms of each slab alone, for up to three pairs of endings. The values are those of the pair with the highest work of separation less the cost of its two cuts, which is the potential's less what the bare slabs gain in DFT. Band edges are those of the unstrained bulk crystals in HSE06, plus any spin–orbit shift from r²SCAN in VASP, lined up by the atoms' potentials in each slab's middle, and followed to the interface along any field there.", "check_against_measurements": {"summary": "The valence offsets were compared with published measurements on 103 pairs, whatever face was measured, and the conduction offsets on 40, many of them derived from measured gaps. They were 0.91 and 0.93 eV off (root mean square). Half of the valence offsets were within 0.38 eV, but 19 missed by over 1 eV, and the worst by 3.9 eV. Sorted afterwards, those with a face that is said to be made neutral by a partly filled plane, or with a warning of a field, did no better than predicting no change, and those with a gap of over 6 eV were about 1.2 eV off. The work and the dipole are unchecked. About a fifth of the library was added after this comparison: most of its magnets, ordered alloys and semimetals, every crystal of over 24 atoms, and those with Pr, Nd or a noble gas.", "properties": {"valence offset": {"bar": "missed, with a mean error in a change of 0.92 eV, against a bar of 0.35 and 1.76 for predicting no change", "least_change_taken_as_resolved": "0.95 eV"}, "conduction offset": {"bar": "missed, with a mean error in a change of 0.70 eV, against a bar of 0.35 and 1.42 for predicting no change", "least_change_taken_as_resolved": "0.95 eV"}}}, "warnings": ["Nothing tests how far the two crystals would react in time, or whether this interface could be grown. Other faces, endings or oxygen contents can give very different values."], "caution": "Some of these results are doubtful; see the notes after them.", "substrate": {"formula": "SrO", "space_group": "Fm-3m", "lattice_lengths_A": [5.149, 5.149, 5.149], "face": "(100)", "cells_in_the_ending": 1, "outer_planes_before_relaxing": "SrO, SrO at 2.6 Å", "on_the_relaxed_bare_face": "each element's outermost atom lies at a depth of 0.0 Å for Sr and 0.1 Å for O", "hse06_gap_eV": 4.77, "r2scan_rvv10_gap_without_spin_orbit_coupling_eV": 3.75, "spin_orbit_coupling_included": true, "bare_ionisation_energy_eV": 4.81, "bare_electron_affinity_eV": 0.04}, "film": {"formula": "BiVO4", "space_group": "C2/c", "lattice_lengths_A": [7.231, 11.564, 5.11], "face": "(010)", "cells_in_the_ending": 1, "outer_planes_before_relaxing": "O₂, BiV at 0.9 Å, O₂ at 1.8 Å, O₂ at 2.9 Å", "on_the_relaxed_bare_face": "each element's outermost atom lies at a depth of 0.0 Å for O, 1.0 Å for V and 1.0 Å for Bi", "note": "The lattice lengths are the unstrained crystal's, and the bare levels the strained film's.", "hse06_gap_eV": 3.14, "r2scan_rvv10_gap_without_spin_orbit_coupling_eV": 2.34, "spin_orbit_coupling_included": true, "bare_ionisation_energy_eV": 7.92, "bare_electron_affinity_eV": 4.78}, "fit": "1 cell of BiVO₄(010) on 2 of SrO(100), with [101] along [001], in 26.5 Å² and 76 atoms; the film is strained by +0.8% and +0.6% in the plane and −0.3% along its normal", "values": {"valence_offset_eV": 0.02, "conduction_offset_eV": -1.62, "work_of_separation_J_per_m2": 0.94, "shortest_distance_across_A": 2.37, "interface_dipole_eV": 3.12, "alignment": "between types I and II, as the two valence edges are nearly level"}, "standard_errors": {"work_of_separation_J_per_m2": 0.01, "valence_offset_eV": 0.04, "conduction_offset_eV": 0.04, "interface_dipole_eV": 0.05, "shortest_distance_across_A": 0.01}, "definitions": {"valence_offset_eV": "The film's valence edge less the substrate's.", "conduction_offset_eV": "The film's conduction edge less the substrate's.", "work_of_separation_J_per_m2": "The energy to part the interface into two relaxed slabs, with the film still strained.", "shortest_distance_across_A": "The shortest distance between an atom of the substrate and one of the film.", "interface_dipole_eV": "How far joining raises the film's levels against the substrate's, from where a common vacuum level puts them.", "standard_errors": "Rough allowances for tied endings, a field in a slab, charge in r²SCAN's bands or a semimetal's gap on the k-mesh. They aren't statistical, and leave out the method's own error."}, "search": ["the learned potential PET-MAD, with D3's dispersion, relaxed 32 placings of 2 pairs of endings, and has a work of separation of 0.92 J/m² for this one", "SrO ends, before relaxing and in one cell of its face, in SrO, SrO at 2.6 Å", "BiVO₄ ends, before relaxing and in one cell of its face, in O₂, BiV at 0.9 Å, O₂ at 1.8 Å, O₂ at 2.9 Å"], "other_endings": ["in the same DFT with BiVO₄ ending in another arrangement of the same planes, which ranks 0.01 J/m² behind: valence offset −0.07 eV, conduction offset −1.71 eV, dipole +3.03 eV and work of separation 0.92 J/m², with a bare ionisation energy of 7.91 eV for BiVO₄ and Bi–O nearest across (its joined cell's furthest atom, of O, moved 0.57 Å)", "another pair of endings ties with the first, in this ranking or in the potential's alone, so its values could have come first"], "bonding": "shortest distance across 2.37 Å (Bi–O, the film's atom first); contacts within 1.17 times their covalent radii and 0.7 Å of both atoms' shortest: Bi–O 3.8 per nm² at 2.37 Å, O–Sr 11.3 per nm² at 2.48–2.77 Å", "structure": {"cell_A": [[3.641, 3.641, 0.0], [-3.641, 3.641, 0.0], [0.0, 0.0, 53.76]], "symbols": "Sr O Sr O Sr O Sr O Sr O Sr O Sr O Sr O Sr O Sr O Sr O Sr O Sr O Sr O O O V Bi O O O O Bi V O O O O V Bi O O O O Bi V O O O O V Bi O O O O Bi V O O O O V Bi O O O O Bi V O O", "substrate_atoms": 28, "positions_from_the_learned_potential_A": [[3.64, 3.64, 7.12], [-1.82, 5.46, 7.19], [1.82, 1.82, 9.67], [3.64, 3.64, 9.67], [0.0, 0.0, 12.25], [1.82, 1.82, 12.25], [1.82, 1.82, 14.82], [0.0, 0.0, 14.82], [0.0, 0.0, 17.4], [-1.82, 5.46, 17.4], [-1.82, 5.46, 20.03], [-3.63, 3.64, 19.94], [-3.62, 3.64, 22.62], [1.83, 1.84, 22.75], [-0.0, 3.64, 7.12], [1.82, 5.46, 7.19], [-1.82, 1.82, 9.67], [-0.0, 3.64, 9.67], [0.0, 3.64, 12.25], [1.82, 5.46, 12.25], [1.82, 5.46, 14.82], [0.0, 3.64, 14.82], [0.0, 3.64, 17.4], [-1.82, 1.82, 17.4], [1.82, 5.46, 19.94], [-0.0, 3.64, 19.97], [-0.0, 3.64, 22.6], [1.81, 5.46, 22.26], [0.37, 2.46, 46.64], [-0.2, 5.12, 46.49], [0.05, 3.69, 45.62], [0.02, 7.2, 45.58], [-1.49, 3.26, 44.78], [1.56, 3.97, 44.69], [-0.3, 5.88, 43.78], [0.43, 1.46, 43.76], [-1.74, 1.85, 42.89], [-1.77, 5.5, 42.87], [1.5, 3.23, 41.92], [-1.36, 4.13, 41.95], [0.46, 5.89, 40.87], [-0.33, 1.46, 40.87], [-3.57, 3.68, 39.96], [0.07, 3.68, 39.95], [2.3, 3.28, 39.04], [-2.16, 4.07, 39.04], [-0.34, 2.25, 37.97], [0.47, 5.1, 37.97], [-1.75, 5.5, 37.06], [-1.75, 1.86, 37.05], [-2.15, 3.28, 36.14], [2.28, 4.07, 36.14], [0.46, 2.25, 35.11], [-0.33, 5.1, 35.11], [0.07, 3.68, 34.19], [-3.57, 3.68, 34.19], [-1.35, 3.28, 33.27], [1.48, 4.07, 33.27], [-0.34, 5.89, 32.21], [0.47, 1.46, 32.21], [-1.75, 1.86, 31.3], [-1.75, 5.5, 31.29], [1.49, 3.28, 30.38], [-1.36, 4.07, 30.38], [0.44, 5.93, 29.3], [-0.3, 1.43, 29.31], [-3.58, 3.68, 28.38], [0.07, 3.66, 28.45], [2.25, 3.3, 27.49], [-2.13, 4.01, 27.46], [-0.25, 2.18, 26.54], [0.36, 5.13, 26.43], [-1.77, 5.46, 25.6], [-1.74, 1.84, 25.68], [-1.94, 3.23, 24.72], [2.23, 4.12, 24.74]], "relaxed_positions_A": [[3.64, 3.64, 7.12], [-1.82, 5.46, 7.19], [1.82, 1.82, 9.67], [3.64, 3.64, 9.67], [0.0, 0.0, 12.25], [1.82, 1.82, 12.25], [1.82, 1.82, 14.82], [0.0, 0.0, 14.82], [0.0, 0.0, 17.4], [-1.82, 5.46, 17.4], [-1.81, 5.47, 19.95], [-3.63, 3.65, 19.97], [-3.59, 3.63, 22.63], [1.85, 1.89, 23.02], [-0.0, 3.64, 7.12], [1.82, 5.46, 7.19], [-1.82, 1.82, 9.67], [-0.0, 3.64, 9.67], [0.0, 3.64, 12.25], [1.82, 5.46, 12.25], [1.82, 5.46, 14.82], [0.0, 3.64, 14.82], [0.0, 3.64, 17.4], [-1.82, 1.82, 17.4], [1.82, 5.45, 19.95], [-0.01, 3.63, 20.0], [-0.0, 3.64, 22.64], [1.73, 5.4, 22.27], [0.23, 2.59, 46.63], [-0.34, 5.25, 46.48], [-0.09, 3.81, 45.61], [-0.12, 7.32, 45.57], [-1.63, 3.38, 44.77], [1.42, 4.1, 44.68], [-0.44, 6.0, 43.77], [0.3, 1.59, 43.75], [-1.88, 1.97, 42.88], [-1.91, 5.63, 42.86], [1.36, 3.35, 41.91], [-1.5, 4.25, 41.94], [0.32, 6.02, 40.86], [-0.47, 1.59, 40.86], [-3.71, 3.8, 39.95], [-0.07, 3.8, 39.94], [2.16, 3.41, 39.03], [-2.3, 4.2, 39.03], [-0.48, 2.38, 37.96], [0.34, 5.23, 37.96], [-1.89, 5.62, 37.05], [-1.89, 1.98, 37.04], [-2.29, 3.41, 36.13], [2.14, 4.2, 36.13], [0.32, 2.38, 35.1], [-0.47, 5.23, 35.1], [-0.07, 3.8, 34.18], [-3.71, 3.8, 34.18], [-1.48, 3.41, 33.26], [1.34, 4.2, 33.26], [-0.48, 6.02, 32.2], [0.34, 1.59, 32.2], [-1.89, 1.98, 31.29], [-1.89, 5.62, 31.28], [1.35, 3.41, 30.37], [-1.5, 4.2, 30.37], [0.31, 6.07, 29.35], [-0.45, 1.61, 29.36], [-3.75, 3.79, 28.41], [-0.09, 3.68, 28.47], [2.12, 3.29, 27.55], [-2.37, 4.06, 27.44], [-0.59, 2.18, 26.78], [0.24, 5.07, 25.99], [-1.82, 5.47, 25.39], [-1.73, 1.86, 25.59], [-1.7, 3.29, 24.64], [2.57, 4.15, 24.78]], "largest_force_eV_per_A": 0.032}, "notes_on_the_results": {"known_limit": "Our DFT code often warns that a k-mesh, which is shifted off Γ, lacks the crystal's symmetry. For 107 bulk crystals with that warning, the HSE06 gaps were within 0.1 eV of VASP's. Its effect on the slabs is untested. C2/c BiVO₄'s gap here, which adds spin–orbit shifts from r²SCAN in VASP to HSE06's edges at a set of k-points, is probably wider than HSE06's own. "}, "run_times": ["structure search with the learned potential PET-MAD and D3 (76 atoms): 168 s on 16 vCPUs (AMD EPYC).", "r²SCAN+rVV10 potentials and edges of a bulk crystal in our DFT code, 2 runs (2 to 12 atoms): 6 to 7 s each on 16 vCPUs (AMD EPYC, Intel Xeon).", "HSE06 band edges of a bulk crystal in our DFT code, 2 runs (2 to 12 atoms): 6 to 14 s each on 16 vCPUs (AMD EPYC, Intel Xeon).", "r²SCAN+rVV10 relaxation of a slab in our DFT code, 5 runs (28 to 76 atoms): 22 to 731 s each on 16 vCPUs (AMD EPYC).", "r²SCAN+rVV10 single point of a slab in our DFT code, 5 runs (28 to 76 atoms): 11 to 74 s each on 16 vCPUs (AMD EPYC)."]}